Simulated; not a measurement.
{"property": "nucleation of a metal on a surface: a small cluster, flat against heaped", "metal": "Sb", "atoms": 5, "substrate": "TiN(111), with a full layer of F in the places of the next N", "series": ["Sb clusters on TiN(111), with a full layer of F in the places of the next N, by the number of atoms", "Clusters of 5 atoms on TiN(111), with a full layer of F in the places of the next N, by the metal", "Clusters of 5 Sb atoms, by the substrate"], "slab": "The slab was cut from the bulk crystal, with 7 atomic layers, of which 4 are Ti. The lowest 3 are held at the bulk's places. A held layer of O covers its back. Its cell has 108 atoms. The full, ordered layer is an idealised ending.", "method": "Plane-wave PAW DFT, with a dipole correction, a 3×3 k-mesh and 0.15 eV of Gaussian smearing, from which the energies are extrapolated to none. r²SCAN+rVV10 (cutoff 570 eV) chose the structures. RPBE (510 eV) and PBEsol (510 eV) relaxed those again wherever they give a value, with no wider search. All are on r²SCAN+rVV10's lattice. In the DFT code each final energy had a search for lower electronic states with collinear spins, which doesn't try every magnetic order. There is no spin–orbit, zero-point or thermal term, and no vibrations were calculated. The free atom is in each method's lowest state, which needn't be the real atom's.", "search": "The learned potentials PET-MAD-S v1.6.0 and PET-OMat-S v1.0.0 (with D3) and a third one relaxed 470 random, grown and altered starts, and any that split or came within 4.3 Å of its periodic image was dropped. r²SCAN+rVV10 at 450 eV on a 2×2 k-mesh shifted off Γ began to relax 12 of their low structures, and went on with 5, of which 3 had the full settings. A potential also chose some of the relaxations' steps, but every structure here ends on DFT's own forces (at most 0.06 eV/Å, or 0.08 in the other relaxed methods).", "definitions": "A cluster is heaped if an atom sits on top of others, or stands over 1.2 Å above one and clearly further from the slab, so an upright one counts. Any other is called flat, and can be tilted, puckered or even three-dimensional. Either may be a saddle. One under which a bond of the slab has parted counts apart, as reacted. Reactions, alloying and defects weren't searched for. But for their difference, the energies are of the lower of flat and heaped, and a positive binding is a gain.", "known_errors": "This method missed our own marks against measurements. In r²SCAN+rVV10, dimers' binding on metals had a median error of 47% (0.09 eV; always guessing the measured median gives 34%), too strong in 6 of 14, with the right sign in 10 of 11 changes over 0.1 eV. Lone atoms' binding, nearly all on metals, had a median error of 26% (0.53 eV; always guessing the measured median gives 15%), too strong in 21 of 26, with the right sign in 48 of 62 changes over 0.1 eV. Whether the flat cluster of six is the lower gave the observed wetting in 50 of 59 pairs, and wrongly said 'wets' in 9 and 'does not wet' in 0, while guessing that metals alone are wetted gets 50. No nitride, silica or passivated face was among these. A search of twice the effort from another seed, on 25 random pairs of this sort, ended over 0.1 eV lower for 8 of 129 structures and as much higher for 1 (by at most 1.2 eV, or 11% of that one's binding against free atoms). It found 6 forms that the first hadn't, and missed 3. With a denser mesh (and a metal one layer thicker) or a wider sheet, the binding per atom of 12 clusters of four against free atoms moved by at most 0.09 eV (2%). Heaped less flat moved by at most 0.11 eV (10% of its mean size), but for one case whose new search missed the lowest heap, by 2.0 eV.", "doubts": ["Some of these results are doubtful; see the notes after them."], "energies_eV": {"heaped less flat, for the whole cluster (positive if flat is lower)": {"r²SCAN+rVV10": -0.82, "RPBE": -0.94, "PBEsol": -0.98}, "binding per atom, against lone adatoms": {"r²SCAN+rVV10": 2.08, "RPBE": 1.96, "PBEsol": 2.46}, "binding of the last atom, against a lone adatom": {"r²SCAN+rVV10": 1.47, "RPBE": 1.32, "PBEsol": 1.8}, "binding per atom, against free atoms": {"r²SCAN+rVV10": 2.23, "RPBE": 1.97, "PBEsol": 2.48}, "binding against two clusters, of 3 and 2 atoms": {"r²SCAN+rVV10": 2.43, "RPBE": 2.05, "PBEsol": 2.66}}, "agreement_on_the_sign": {"heaped less flat, for the whole cluster (positive if flat is lower)": "all 3 methods agree", "binding per atom, against lone adatoms": "all 3 methods agree"}, "structures_in_r²SCAN+rVV10": {"surface_cell_ang": [[10.35, 0.0], [-5.17, 8.96]], "flat": {"shape": "planar", "raised_atoms": 0, "distances_between_neighbours_ang": [2.67, 2.68, 2.71, 2.73, 2.76], "each_atom's_nearest_in_the_slab_ang": ["F 3.67", "F 3.59", "F 3.61", "F 3.69", "F 3.58"], "heights_over_the_clean_slab's_highest_atom_but_H_ang": [3.35, 3.23, 3.3, 3.38, 3.27], "largest_move_of_a_slab_atom_but_H_ang": 0.03, "bader_charge_e": -0.13, "atoms'_Hirshfeld_moments_muB": [0.0, -0.4, -0.2, 0.1, -0.3], "moment_of_the_cell_muB": -0.6, "work_function_eV": 5.32, "binding_within_the_cluster_lifted_off_and_frozen_eV": 9.48, "binding_of_that_frozen_cluster_to_the_slab_eV": 0.85, "distance_to_its_periodic_image_ang": 5.9, "atoms_from_its_middle_ang": ["Sb -1.56 -1.73 0.04", "Sb 1.16 -1.95 -0.08", "Sb -2.13 0.88 0.00", "Sb 2.28 0.52 0.07", "Sb 0.25 2.27 -0.04"], "nearest_slab_atoms_ang": ["F -0.30 3.57 -3.32", "F -0.30 -2.41 -3.33", "F 2.30 -0.92 -3.33", "F -2.89 2.08 -3.32", "F -2.90 -0.91 -3.32", "F -0.30 0.58 -3.31", "F 2.30 2.09 -3.32", "F 2.29 -3.90 -3.31"]}, "heaped": {"shape": "three-dimensional", "raised_atoms": 1, "distances_between_neighbours_ang": [2.8, 2.84, 2.84, 2.86, 2.87, 2.88, 2.88], "each_atom's_nearest_in_the_slab_ang": ["F 3.77", "F 3.46", "F 5.70", "F 3.84", "F 3.39"], "heights_over_the_clean_slab's_highest_atom_but_H_ang": [3.62, 3.04, 5.6, 3.69, 3.01], "largest_move_of_a_slab_atom_but_H_ang": 0.04, "bader_charge_e": 0.1, "atoms'_Hirshfeld_moments_muB": [0.0, 0.8, 0.1, 0.0, 0.1], "moment_of_the_cell_muB": 1.0, "work_function_eV": 4.27, "binding_within_the_cluster_lifted_off_and_frozen_eV": 10.58, "binding_of_that_frozen_cluster_to_the_slab_eV": 0.58, "distance_to_its_periodic_image_ang": 6.2, "atoms_from_its_middle_ang": ["Sb -0.14 -1.88 -0.17", "Sb -2.24 -0.06 -0.75", "Sb 0.79 -0.01 1.81", "Sb -0.27 1.87 -0.10", "Sb 1.86 0.07 -0.78"], "nearest_slab_atoms_ang": ["F 2.30 1.51 -3.83", "F 2.30 -1.49 -3.79", "F -2.88 -1.50 -3.83", "F -2.89 1.52 -3.79", "F -0.27 0.00 -3.79", "F -0.28 -2.97 -3.77", "F -0.28 3.00 -3.77"]}}, "lone_adatom": {"binding_against_the_free_atom_eV": {"r²SCAN+rVV10": 0.15, "RPBE": 0.01, "PBEsol": 0.02}, "in_r²SCAN+rVV10": {"each_atom's_nearest_in_the_slab_ang": ["F 3.62"], "heights_over_the_clean_slab's_highest_atom_but_H_ang": [3.2], "largest_move_of_a_slab_atom_but_H_ang": 0.02, "bader_charge_e": 0.04, "atoms'_Hirshfeld_moments_muB": [2.9], "moment_of_the_cell_muB": 3.0, "work_function_eV": 4.3}}, "free_atom's_unpaired_electrons": {"r²SCAN+rVV10": 3.0, "RPBE": 3.0, "PBEsol": 3.0}, "clean_slab_in_r²SCAN+rVV10": {"work_function_eV": 4.28}, "other_runs": "Those of the lone adatom, the clean slab and the other references are in this pair's record of two atoms, and each smaller cluster's in its own.", "notes_on_the_results": {"doubts": ["With 1 Sb a reacted structure lies lower in r²SCAN+rVV10, so the intact ones that the energies use are only metastable."]}, "run_times": ["relaxations with a learned potential, and not DFT, 5 runs (113 atoms): 1 to 33 s each on one shared H100.", "search for a cluster's structures on the learned potential PET-MAD-S v1.6.0 (113 atoms): 823 s on 8 vCPUs (AMD EPYC).", "search for a cluster's structures on the learned potential PET-OMat-S v1.0.0 (113 atoms): 357 s on 8 vCPUs (Intel Xeon).", "r²SCAN+rVV10 points of a first look at a cluster, in the DFT code, 3 runs (113 atoms): 11 to 12 s each on one H100.", "r²SCAN+rVV10 points of a first look at a cluster (first steps chosen on PET-MAD-S v1.6.0, corrected to them), in the DFT code, 5 runs (113 atoms): 19 to 21 s each on one H100.", "r²SCAN+rVV10 points of a first look at a cluster (first steps chosen on PET-OMat-S v1.0.0, corrected to them), in the DFT code, 4 runs (113 atoms): 17 to 18 s each on one H100.", "r²SCAN+rVV10 points that relax a cluster, with the search for lower states, in the DFT code, 2 runs (113 atoms): 109 to 168 s each on one H100.", "r²SCAN+rVV10 points that relax a cluster, with the search for lower states (first steps chosen on PET-OMat-S v1.0.0, corrected to them), in the DFT code (113 atoms): 107 s on one H100.", "RPBE points that relax a cluster, with the search for lower states, in the DFT code, 2 runs (113 atoms): 51 to 57 s each on one H100.", "PBEsol points that relax a cluster, with the search for lower states, in the DFT code, 2 runs (113 atoms): 41 to 57 s each on one H100.", "r²SCAN+rVV10 single points of a cluster lifted off its slab, with the search for lower states, in the DFT code, 2 runs (5 atoms): 10 to 13 s each on one H100."]}